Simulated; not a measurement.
{"formula": "Sr5Sb3F", "space_group": "I4/mcm", "property": "orbital make-up of the electronic states", "method": {"name": "r²SCAN+rVV10, with Löwdin's projections of the states", "program": "our DFT code", "known_error": "In our tests on 61 crystals, our DFT code and VASP agreed within 0.05 eV on a centre and 1 point on a share nine times in ten, but another choice of orbitals often changes a share by 10 to 60% of itself, and typically moves a centre by 0.1 eV, or by 0.3 for an early metal's d and 0.7 for a metal's p."}, "notes": ["Our DFT code projects the states on free atoms' orbitals, made orthogonal by Löwdin's method, and our own script averages over energy, so counts and shares are approximate.", "A shell's centre is the mean energy of the middle 80% of its filled states, over all its element's atoms, and its marks are the means around their 10% and 90% points. Its count includes its share of the bonds, so a formally empty shell has one too.", "What a shell has below the lowest energy that is counted, as in the 2s bands of N, O and F, is left out, so its count can be short.", "Energies are from the valence-band top, and states are counted down to −12 eV, or −17 for Sb 5s. A shell may have gaps between its marks, so its centre is a mean and needn't be a level. Weight in a distant band can pull a mark far out, and the centre too.", "The shares of the highest filled and the lowest empty state are means over any states that are degenerate with them. Those within 0.3 eV can differ, since a flatter band nearby can outweigh that state.", "The rest of the states lies in shells that aren't named, such as most elements' outer s, or in no orbital, as between the atoms. Most metals' empty p shells aren't projected on, so their neighbours' counts and shares take in part of that weight.", "The empty d shell of Sr is projected on for the shares, and not for the counts.", "The d shell of Sr is wide enough to take in part of the neighbours' states, so its weight in the filled states can be too high.", "These states are calculated without spin–orbit coupling, which would split Sb 5p.", "The remaining notes are on the crystal's structure and ground state.", "Without spin–orbit coupling, a narrow gap in r²SCAN+rVV10 of a compound of Sb, Te, Hg or Tl can be too wide as well as too narrow.", "With spin–orbit coupling a gap in r²SCAN+rVV10 is usually too narrow, so it needn't be nearer the real one than the gap without."], "values": {"filled_shells": {"Sb 5s": {"electrons_per_atom": 1.8, "centre_eV": -8.45, "lower_mark_eV": -8.8, "upper_mark_eV": -7.9}, "Sb 5p": {"electrons_per_atom": 4.9, "centre_eV": -1.6, "lower_mark_eV": -2.6, "upper_mark_eV": -0.7}, "F 2p": {"electrons_per_atom": 5.8, "centre_eV": -7.36, "lower_mark_eV": -7.4, "upper_mark_eV": -7.3}}, "shares_within_0.3_eV_of_the_valence_band_top_percent": {"Sb 5p": 71, "Sr 4d": 25, "F 2p": 1, "Sb 5s": 1, "the rest": 3}, "shares_within_0.3_eV_of_the_conduction_band_bottom_percent": {"Sr 4d": 66, "Sb 5p": 4, "Sb 5s": 3, "F 2p": 1, "the rest": 27}, "shares_of_the_highest_filled_state_percent": {"Sb 5p": 78, "Sr 4d": 18, "F 2p": 1, "Sb 5s": 1, "the rest": 2}, "shares_of_the_lowest_empty_state_percent": {"Sr 4d": 74, "Sb 5p": 2, "F 2p": 1, "Sb 5s": 1, "the rest": 22}}, "structure": {"cell": {"a": 8.93, "c": 14.608}, "sites": [["Sr", "4c", 0, 0, 0], ["Sr", "16l", 0.1497, 0.6497, 0.1412], ["Sb", "4a", 0, 0, 0.25], ["Sb", "8h", 0.3454, 0.8454, 0], ["F", "4b", 0, 0.5, 0.25]], "relaxed_in": "r²SCAN+rVV10", "starting_structure": "a guess, made by putting other elements into another crystal's structure, and relaxing or resizing it with learned potentials"}, "ground_state": {"method": "r²SCAN+rVV10", "program": "our DFT code", "energy_above_hull_meV_per_atom": 0, "magnetic_order": "none"}, "run_times": {"this_property": ["Our DFT code, r²SCAN+rVV10 single point with density of states, 2 runs (18 atoms, 4×4×4 k-mesh, 8×8×8 k-mesh for the density of states): 45 to 51 s each on 16 vCPUs (AMD EPYC).", "Of these, the runs added for the analysis of the shells (methods run: r²SCAN+rVV10) used 14 vCPU-minutes.", "Of these, the runs added for the analysis of the band edges (methods run: r²SCAN+rVV10) used 12 vCPU-minutes.", "A calculation may also rest on runs that weren't added for it."]}}